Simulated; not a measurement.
{"series": "Core-level shifts of the host's atoms around a guest on a site of La next to an interstitial O in hexagonal La₂O₃", "what_changes": "the guest and the charge, and with them at times the shape or the kind of site", "about": "These values are gathered from the members' own records, and the series may have further members that aren't given here. A pair of members is compared in the methods that have both. The methods disagree on it if two put it in opposite orders, each by more than any stated margin, and it's otherwise too close to tell if one is within that margin. Signs are counted likewise. A percentage is null where the mean size is within the margin. Agreement between methods doesn't show that they're right.", "quantities": [{"quantity": "the O 1s shift of any O that is bonded to H, or else of the defect's own O, or else of the one whose bonds it changes most, or if our count of bonds finds none, of the one within 5.5 Å that has the largest initial-state shift, against its own site in the perfect crystal (or, if it's on none, the mean of the sites), in eV", "methods_and_checks": ["Each is a ΔSCF shift in VASP, with a whole core hole, on r²SCAN's structure in a cell of 120 sites, and is positive for a higher binding energy. A small v is a vacancy. This method missed its lab check: r²SCAN's shifts of hosts' atoms were a mean 56% off those measured for the same bonds at surfaces, at interfaces and in films, mostly too large at charged defects and too small at neutral ones, and its shifts of guests were 89% off. That of Si–H in silicon had the wrong sign, and no metal's line was checked."], "members": [{"member": "Al_La–O_i(-2)", "note": "The O is part of the defect itself, on no site of O's own or sharing one, and has 6 La at 2.44 to 2.76 Å and 8 O at 2.62 to 3.12 Å.", "r²SCAN": -1.06, "HSE06": -1.09, "PBEsol": -0.96}, {"member": "Ge_La–O_i(-1)", "note": "The O is part of the defect itself, on no site of O's own or sharing one, and has 4 La at 2.30 to 2.63 Å and 3 O at 2.84 to 2.87 Å. The empty site of O is of kind 2 of 2, which has 4 La at 2.37 to 2.45 Å in the perfect crystal. Another O shifts the other way, by +0.90 eV in r²SCAN.", "r²SCAN": -0.14, "HSE06": -0.13, "PBEsol": -0.13}, {"member": "Hf_La–O_i(+1)", "note": "The O is part of the defect itself, on no site of O's own or sharing one, and has 1 O at 1.47 Å, 1 Hf at 2.24 Å and 3 La at 2.50 to 3.11 Å. The site of O that holds O and O is of kind 1 of 2, which has 6 La at 2.73 Å in the perfect crystal.", "r²SCAN": 3.0, "HSE06": 3.12, "PBEsol": 2.86}, {"member": "Hf_La–O_i(-1)", "note": "The O is part of the defect itself, on no site of O's own or sharing one, and has 1 Hf at 1.95 Å, 1 O at 2.42 Å and 3 La at 2.52 to 2.53 Å. Another O shifts the other way, by +0.41 eV in r²SCAN.", "r²SCAN": -0.46, "HSE06": -0.46, "PBEsol": -0.42}, {"member": "Si_La–O_i(-1)", "note": "The O is part of the defect itself, on no site of O's own or sharing one, and has 1 Si at 1.63 Å and 3 La at 2.49 to 2.62 Å. The empty site of O is of kind 2 of 2, which has 4 La at 2.37 to 2.45 Å in the perfect crystal.", "r²SCAN": 0.35, "HSE06": 0.36, "PBEsol": 0.31}, {"member": "Y_La–O_i(+2)", "note": "The O is part of the defect itself, on no site of O's own or sharing one, and has 1 O at 1.47 Å, 1 Y at 2.33 Å and 3 La at 2.48 to 3.21 Å. The empty site of O is of kind 2 of 2, which has 4 La at 2.37 to 2.45 Å in the perfect crystal.", "r²SCAN": 3.15, "HSE06": 3.28, "PBEsol": 2.98}, {"member": "Y_La–O_i(-2)", "note": "The O is part of the defect itself, on no site of O's own or sharing one, and has 4 La at 2.26 to 3.06 Å and 4 O at 2.69 to 2.85 Å. The empty site of O is of kind 2 of 2, which has 4 La at 2.37 to 2.45 Å in the perfect crystal. The empty site of O is of kind 2 of 2, which has 4 La at 2.37 to 2.45 Å in the perfect crystal.", "r²SCAN": -0.66, "HSE06": -0.73, "PBEsol": -0.64}, {"member": "Y_La–O_i(0)", "note": "The O is part of the defect itself, on no site of O's own or sharing one, and has 1 O at 1.46 Å, 1 Y at 2.32 Å and 3 La at 2.49 to 3.12 Å. The site of O that holds O and O is of kind 1 of 2, which has 6 La at 2.73 Å in the perfect crystal.", "r²SCAN": 2.78, "HSE06": 2.89, "PBEsol": 2.64}, {"member": "Zr_La–O_i(+1)", "note": "The O is part of the defect itself, on no site of O's own or sharing one, and has 1 O at 1.47 Å, 1 Zr at 2.27 Å and 3 La at 2.50 to 3.11 Å. The site of O that holds O and O is of kind 1 of 2, which has 6 La at 2.73 Å in the perfect crystal.", "r²SCAN": 2.97, "HSE06": 3.1, "PBEsol": 2.84}, {"member": "Zr_La–O_i(-1)", "note": "The O is part of the defect itself, on no site of O's own or sharing one, and has 1 Zr at 1.94 Å, 1 O at 2.42 Å and 3 La at 2.53 Å. Another O shifts the other way, by +0.35 eV in r²SCAN.", "r²SCAN": -0.42, "HSE06": -0.43, "PBEsol": -0.39}], "agreement": {"margin": 0.1, "all methods": {"on_each_member's_sign": {"agree": 10, "disagree": 0}, "on_each_pair's_order": {"agree": 43, "disagree": 0, "too_close_to_tell": 2}}, "HSE06 against r²SCAN": {"on_each_member's_sign": {"agree": 10, "disagree": 0}, "on_each_pair's_order": {"agree": 43, "disagree": 0, "too_close_to_tell": 2}, "mean_difference": 0.04, "mean_absolute_difference_as_percent_of_the_mean_size": 4.1, "mean_absolute_difference_in_changes_between_members_as_percent_of_their_mean_size": 4.3}, "PBEsol against r²SCAN": {"on_each_member's_sign": {"agree": 10, "disagree": 0}, "on_each_pair's_order": {"agree": 43, "disagree": 0, "too_close_to_tell": 2}, "mean_difference": -0.042, "mean_absolute_difference_as_percent_of_the_mean_size": 5.5, "mean_absolute_difference_in_changes_between_members_as_percent_of_their_mean_size": 5.6}}}]}